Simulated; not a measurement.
{"formula": "FrBiS2", "space_group": "R-3m", "property": "band gap", "method": {"name": "HSE06, without phonons or spin–orbit coupling, but for the values that name the coupling", "program": "dft", "known_error": "In our tests on 56 compounds of Tl, Pb or Bi, HSE06 without spin–orbit coupling missed the measured gap by 0.5 eV on average, and was usually too wide."}, "notes": ["HSE06's band edges were sought on its k-mesh, at points where the ground state's bands lie at or near their edges, and where its own levels pointed to a narrower gap. So a place that symmetry doesn't fix is usually taken from those bands, and is only rough.", "The change that spin–orbit coupling makes to the gap is from HSE06 made self-consistent with it.", "In our tests on 16 gaps under 4 eV, HSE06 with the coupling was 0.2 eV narrower than measured on average, and it can be 1 eV narrower in an ionic crystal.", "Coordinates of k are in the reciprocal axes of the conventional cell.", "The remaining notes are on the crystal's structure and ground state.", "Nearly all the compounds of Fr from which the hull is built are copies of like elements' compounds, so a missing competing phase is likelier than usual."], "structure": {"cell": {"a": 4.17, "c": 24.609}, "sites": [["Fr", "3a", 0, 0, 0], ["Bi", "3b", 0, 0, 0.5], ["S", "6c", 0, 0, 0.2293]], "relaxed_in": "r²SCAN+rVV10", "starting_structure": "a guess, made by putting other elements into another crystal's structure, with its cell estimated from like compounds, by learned potentials and a fit to DFT's volumes"}, "values": {"band_gap_eV": 1.86, "gap_type": "indirect", "valence_top_at": "near k = (0.26, 0.26, 1.5)", "conduction_bottom_at": "zone-boundary point k = (0, 0, 1.5)", "least_direct_gap_eV": 2.24, "least_direct_gap_at": "zone-boundary point k = (0, 0, 1.5)", "band_gap_with_spin_orbit_eV": 1.32, "least_direct_gap_with_spin_orbit_eV": 1.67}, "ground_state": {"method": "r²SCAN+rVV10", "program": "dft", "energy_above_hull_meV_per_atom": 0, "band_gap_eV": 1.5, "band_gap_with_spin_orbit_eV": 1.01, "magnetic_order": "none"}, "run_times": {"this_property": ["HSE06 single point with band energies, 2 runs (4 atoms): 7 s (32 k-points, bands at 2 k-points) and 25 s (100 k-points, bands at 4 k-points) on 16 vCPUs (Intel Xeon).", "HSE06+SOC single point with band energies (4 atoms, 32 k-points, bands at 2 k-points): 3.7 min on 16 vCPUs (Intel Xeon).", "Together these used 67 vCPU-minutes."]}}